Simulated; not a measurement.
{"series": "Paramagnetic pairs with Si on a site of B in cubic BN, at the charge +1", "what_changes": "its partner (a small v is a vacancy)", "about": "These values are gathered from the members' own records, and the series may have further members that aren't given here. A pair of members is compared in the methods that have both. The methods disagree on it if two put it in opposite orders, each by more than any stated margin, and it's otherwise too close to tell if one is within that margin. Signs are counted likewise. A percentage is null where the mean size is within the margin. Agreement between methods doesn't show that they're right.", "quantities": [{"quantity": "the principal hyperfine coupling of ¹¹B, for the shell and along the axis where it's largest in HSE06, in MHz", "methods_and_checks": ["These are calculated by DFT in VASP, in HSE06, a dielectric-dependent PBE0, r²SCAN and PBEsol, all at HSE06's static structure, with no spin–orbit coupling. Even in the hybrids, a small isotropic part can be off by tens of per cent or more for that reason, as each record's tests on radicals show. Each cell has one k-point. For the same spin density a coupling goes as 1/S. Against measured couplings, HSE06's median error in size was 7% for nuclei other than transition-metal guests' own, which passed our check, and 39% for those, which missed it: d³ and d⁵ ions were too small, and the d⁷ and d⁸ ions of Co, Ni and Cu too large."], "members": [{"member": "C_B, S = 1/2", "note": "never the lowest charge", "HSE06": 23.1, "DD-PBE0": 23.1, "r²SCAN": 24.7, "PBEsol": 20.8}, {"member": "C_N, S = 1/2", "note": "its spin is spread widely", "HSE06": -15.5}, {"member": "H_i, S = 1/2", "note": "never the lowest charge", "HSE06": 16.0, "DD-PBE0": 16.4, "PBEsol": 20.3}, {"member": "Mg_B, S = 1/2", "HSE06": -22.5, "DD-PBE0": -21.7, "r²SCAN": -19.2, "PBEsol": -11.1}, {"member": "O_N, S = 1/2", "note": "never the lowest charge", "HSE06": 147.0, "DD-PBE0": 146.0, "r²SCAN": 179.0, "PBEsol": 115.0}, {"member": "Si_B, S = 1/2", "HSE06": 11.1, "DD-PBE0": 11.0, "r²SCAN": 9.99, "PBEsol": 10.6}, {"member": "v_B, S = 3/2", "note": "another state is close", "HSE06": -8.2, "DD-PBE0": -8.03, "r²SCAN": -9.17, "PBEsol": -6.2}, {"member": "v_N, S = 1/2", "HSE06": 161.0, "DD-PBE0": 160.0, "r²SCAN": 189.0, "PBEsol": 143.0}]}, {"quantity": "the principal hyperfine coupling of ¹⁴N, for the shell and along the axis where it's largest in HSE06, in MHz", "methods_and_checks": ["These are calculated by DFT in VASP, in HSE06, a dielectric-dependent PBE0, r²SCAN and PBEsol, all at HSE06's static structure, with no spin–orbit coupling. Even in the hybrids, a small isotropic part can be off by tens of per cent or more for that reason, as each record's tests on radicals show. Each cell has one k-point. For the same spin density a coupling goes as 1/S. Against measured couplings, HSE06's median error in size was 7% for nuclei other than transition-metal guests' own, which passed our check, and 39% for those, which missed it: d³ and d⁵ ions were too small, and the d⁷ and d⁸ ions of Co, Ni and Cu too large."], "members": [{"member": "C_B, S = 1/2", "note": "never the lowest charge", "HSE06": 83.3, "DD-PBE0": 82.9, "r²SCAN": 83.8, "PBEsol": 78.9}, {"member": "C_N, S = 1/2", "note": "its spin is spread widely", "HSE06": 13.8}, {"member": "H_i, S = 1/2", "note": "never the lowest charge", "HSE06": 25.0, "DD-PBE0": 24.9, "r²SCAN": 26.2, "PBEsol": 22.7}, {"member": "Mg_B, S = 1/2", "HSE06": 83.3, "DD-PBE0": 80.1, "r²SCAN": 68.2, "PBEsol": 43.7}, {"member": "O_N, S = 1/2", "note": "never the lowest charge", "HSE06": 9.4, "DD-PBE0": 9.26, "r²SCAN": 11.0, "PBEsol": 6.92}, {"member": "Si_B, S = 1/2", "HSE06": 49.4, "DD-PBE0": 49.0, "r²SCAN": 51.0, "PBEsol": 40.8}, {"member": "v_B, S = 3/2", "note": "another state is close", "HSE06": 41.0, "DD-PBE0": 40.3, "r²SCAN": 46.3, "PBEsol": 32.0}, {"member": "v_N, S = 1/2", "HSE06": 14.5, "DD-PBE0": 14.4, "r²SCAN": 16.6, "PBEsol": 13.0}]}]}